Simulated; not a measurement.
{"formula": "ZrAs8O18", "space_group": "C2/c", "property": "Bader charges", "method": {"name": "r²SCAN, with Bader's analysis of the density", "program": "our DFT code", "known_error": "In our tests on over 100 crystals, our DFT code's and VASP's mean charges of an element differed by 0.01 e in the median, and by about 0.3 e at most, in perchlorates, where our DFT code's match a calculation with all the electrons."}, "notes": ["Sites are numbered by element in the order of the structure's list, and are given only where an element's atoms differ by 0.05 e or more.", "A Bader charge is not an oxidation state: in a salt it's usually smaller, and in an alloy it also counts how the atoms share the space.", "Our own script averages the atoms' charges, and gives any maximum of the density on a bond between two like atoms of a non-metal or metalloid to those atoms.", "The remaining notes are on the crystal's structure and ground state.", "The gap in r²SCAN is typically 20 to 30% too narrow, by our tests."], "values": {"mean_charges_e": {"Zr": 2.8, "As": 2.38, "O": -1.22}, "charges_of_unlike_sites_e": {"As1": 2.86, "As2": 1.92, "As3": 2.87, "As4": 1.88}, "mean_basin_volumes_Å3": {"Zr": 9.8, "As": 12.0, "O": 14.7}}, "structure": {"cell": {"a": 17.945, "b": 4.902, "c": 17.152, "beta": 98.39}, "sites": [["Zr", "4e", 0, 0.208, 0.25], ["As", "8f", 0.0029, 0.284, 0.6002], ["As", "8f", 0.1249, 0.302, 0.4823], ["As", "8f", 0.143, 0.293, 0.7743], ["As", "8f", 0.1948, 0.3333, 0.1363], ["O", "8f", 0.0355, 0.026, 0.8565], ["O", "8f", 0.046, 0.4605, 0.1535], ["O", "8f", 0.067, 0.1385, 0.547], ["O", "8f", 0.0687, 0.3882, 0.9721], ["O", "8f", 0.0901, 0.4649, 0.3074], ["O", "8f", 0.0991, 0.0278, 0.7277], ["O", "8f", 0.1953, 0.434, 0.5562], ["O", "8f", 0.2027, 0.1949, 0.8573], ["O", "8f", 0.2062, 0.4132, 0.7156]], "relaxed_in": "r²SCAN", "starting_structure": "a guess, made by putting other elements into another crystal's structure, and relaxing or resizing it with learned potentials"}, "ground_state": {"method": "r²SCAN", "program": "our DFT code", "energy_above_hull_meV_per_atom": 0, "magnetic_order": "none"}, "run_times": {"this_property": ["Our DFT code, r²SCAN single point with Bader charges (54 atoms, 60 k-points): 58 s on 16 vCPUs (Intel Xeon)."]}}